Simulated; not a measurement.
{"material": "Cmcm Sr₃Sn₂O₇(100) on R3m BaTiO₃(11-20)", "family": "junctions of semiconductors and insulators", "design": {"substrate": "BaTiO3 R3m", "film": "Sr3Sn2O7", "fit": 1}, "method": "One abrupt interface between two stoichiometric slabs in vacuum, at 0 K, with the film strained to the substrate. Indices are on the axes of each space group's standard setting. Each crystal was relaxed beforehand in r²SCAN+rVV10 in VASP. The learned potential PET-MAD ranked its faces and endings, and with D3 chose the arrangement, and but for magnetic metals and some other magnets set the film's thinning and inner displacements and each slab's far face, which DFT holds as they are. r²SCAN+rVV10 in our DFT code (PAW, 480 eV, dipole correction) relaxed up to 6 Å on each side of the interface, and the same atoms of each slab alone, for up to three pairs of endings. The values are those of the pair with the highest work of separation less the cost of its two cuts, which is the potential's less what the bare slabs gain in DFT. Band edges are those of the unstrained bulk crystals in HSE06, plus any spin–orbit shift from r²SCAN in VASP, lined up by the atoms' potentials in each slab's middle, and followed to the interface along any field there.", "check_against_measurements": {"summary": "The valence offsets were compared with published measurements on 103 pairs, whatever face was measured, and the conduction offsets on 40, many of them derived from measured gaps. They were 0.91 and 0.93 eV off (root mean square). Half of the valence offsets were within 0.38 eV, but 19 missed by over 1 eV, and the worst by 3.9 eV. Sorted afterwards, those with a face that is said to be made neutral by a partly filled plane, or with a warning of a field, did no better than predicting no change, and those with a gap of over 6 eV were about 1.2 eV off. The work and the dipole are unchecked. About a fifth of the library was added after this comparison: most of its magnets, ordered alloys and semimetals, every crystal of over 24 atoms, and those with Pr, Nd or a noble gas.", "properties": {"valence offset": {"bar": "missed, with a mean error in a change of 0.92 eV, against a bar of 0.35 and 1.76 for predicting no change", "least_change_taken_as_resolved": "0.95 eV"}, "conduction offset": {"bar": "missed, with a mean error in a change of 0.70 eV, against a bar of 0.35 and 1.42 for predicting no change", "least_change_taken_as_resolved": "0.95 eV"}}}, "known_limit": "Our DFT code often warns that a k-mesh, which is shifted off Γ, lacks the crystal's symmetry. For 107 bulk crystals with that warning, the HSE06 gaps were within 0.1 eV of VASP's. Its effect on the slabs is untested.", "warnings": ["Nothing tests how far the two crystals would react in time, or whether this interface could be grown. Other faces, endings or oxygen contents can give very different values."], "caution": "Some of these results are doubtful; see the notes after them.", "substrate": {"formula": "BaTiO3", "space_group": "R3m", "lattice_lengths_A": [5.654, 5.654, 6.944], "face": "(11-20)", "cells_in_the_ending": 1, "outer_planes_before_relaxing": "O, BaTiO at 1.4 Å, O₂ at 2.8 Å (the cut goes through a plane of O₂, and leaves it partly filled, with O)", "on_the_relaxed_bare_face": "each element's outermost atom lies at a depth of 0.0 Å for O, 1.0 Å for Ba and 1.2 Å for Ti", "hse06_gap_eV": 3.67, "r2scan_rvv10_gap_without_spin_orbit_coupling_eV": 2.6, "spin_orbit_coupling_included": true, "bare_ionisation_energy_eV": 7.01, "bare_electron_affinity_eV": 3.35}, "film": {"formula": "Sr3Sn2O7", "space_group": "Cmcm", "lattice_lengths_A": [20.533, 5.791, 5.709], "face": "(100)", "cells_in_the_ending": 1, "outer_planes_before_relaxing": "Sr₂O₂, Sn₂O₂ at 1.9 Å, O₂ at 2.3 Å", "on_the_relaxed_bare_face": "each element's outermost atom lies at a depth of 0.0 Å for O, 0.2 Å for Sr and 2.0 Å for Sn", "note": "The lattice lengths are the unstrained crystal's, and the bare levels the strained film's.", "hse06_gap_eV": 4.13, "r2scan_rvv10_gap_without_spin_orbit_coupling_eV": 3.16, "spin_orbit_coupling_included": true, "bare_ionisation_energy_eV": 5.41, "bare_electron_affinity_eV": 1.28}, "fit": "2 cells of Sr₃Sn₂O₇(100) on 3 of BaTiO₃(11-20), with [001] along [1-102], in 68.0 Å² and 201 atoms; the film is strained by +3.7% and −0.8% in the plane and −1.0% along its normal", "values": {"valence_offset_eV": 0.91, "conduction_offset_eV": 1.38, "work_of_separation_J_per_m2": 0.7, "shortest_distance_across_A": 2.42, "interface_dipole_eV": -0.69, "alignment": "staggered (type II), with the lower conduction edge in BaTiO₃ and the higher valence edge in Sr₃Sn₂O₇"}, "standard_errors": {}, "definitions": {"valence_offset_eV": "The film's valence edge less the substrate's.", "conduction_offset_eV": "The film's conduction edge less the substrate's.", "work_of_separation_J_per_m2": "The energy to part the interface into two relaxed slabs, with the film still strained.", "shortest_distance_across_A": "The shortest distance between an atom of the substrate and one of the film.", "interface_dipole_eV": "How far joining raises the film's levels against the substrate's, from where a common vacuum level puts them."}, "search": ["the learned potential PET-MAD, with D3's dispersion, relaxed 32 placings, and has a work of separation of 0.78 J/m² for this one", "BaTiO₃ ends, before relaxing and in one cell of its face, in O, BaTiO at 1.4 Å, O₂ at 2.8 Å (the cut goes through a plane of O₂, and leaves it partly filled, with O)", "Sr₃Sn₂O₇ ends, before relaxing and in one cell of its face, in Sr₂O₂, Sn₂O₂ at 1.9 Å, O₂ at 2.3 Å"], "other_endings": [], "bonding": "shortest distance across 2.42 Å (Sr–O, the film's atom first); contacts within 1.17 times their covalent radii and 0.7 Å of both atoms' shortest: Sr–O 8.8 per nm² at 2.42–2.95 Å, O–Ba 2.9 per nm² at 2.58–2.64 Å, Sr–Ba 1.5 per nm² at 3.31 Å", "structure": {"cell_A": [[0.015, 5.664, 0.0], [-12.005, 0.0, 0.0], [0.0, 0.0, 53.76]], "symbols": "O Ba Ti O O O Ba Ti O O O Ba Ti O O O Ba Ti O O O Ba Ti O O O Ba Ti O O O Ba Ti O O O Ba Ti O O O Ba Ti O O O Ba Ti O O O Ba Ti O O O Ba Ti O O O Ba Ti O O O Ba Ti O O O Ba Ti O O O Ba Ti O O O Ba Ti O O O Ba Ti O O O Ba Ti O O O Ba Ti O O O Ba Ti O O O O Sr Sr O O Sn Sn O O Sr Sr O O O O Sn Sn O O Sr Sr O O O O Sr Sr O O Sn Sn O O Sr Sr O O O O Sn Sn O O Sr Sr O O O O Sr Sr O O Sn Sn O O Sr Sr O O O O Sn Sn O O Sr Sr O O O O Sr Sr O O Sn Sn O O Sr Sr O O O O Sn Sn O O Sr Sr O O", "substrate_atoms": 105, "positions_from_the_learned_potential_A": [[-6.03, 4.23, 7.29], [-4.01, 5.64, 8.32], [-6.0, 3.03, 8.55], [-4.04, 2.67, 8.47], [-6.03, 4.16, 9.96], [-6.05, 1.24, 9.81], [-4.0, 2.82, 11.32], [-5.95, 0.08, 11.27], [-4.06, 5.61, 11.27], [-6.04, 1.34, 12.69], [-6.03, 4.17, 12.72], [-3.99, 5.66, 14.12], [-5.96, 2.89, 14.12], [-4.06, 2.77, 14.12], [-6.03, 4.17, 15.51], [-6.04, 1.34, 15.55], [-4.0, 2.83, 16.94], [-5.96, 0.05, 16.94], [-4.05, 5.6, 16.94], [-6.04, 1.34, 18.34], [-6.03, 4.17, 18.38], [-3.99, 5.66, 19.77], [-5.96, 2.89, 19.77], [-4.06, 2.77, 19.77], [-6.03, 4.17, 21.16], [-6.03, 1.34, 21.22], [-3.95, 2.8, 22.61], [-5.9, 0.06, 22.58], [-4.05, 5.57, 22.61], [-5.99, 1.26, 24.06], [-6.02, 4.19, 23.95], [-4.15, 5.64, 25.76], [-6.04, 2.97, 25.27], [-4.12, 2.69, 25.61], [-6.35, 3.96, 26.67], [-2.03, 4.23, 7.29], [-0.0, 5.64, 8.32], [-2.0, 3.03, 8.55], [-0.04, 2.67, 8.47], [-2.03, 4.16, 9.96], [-2.04, 1.24, 9.81], [0.0, 2.82, 11.32], [-1.94, 0.08, 11.27], [-0.06, 5.61, 11.27], [-2.04, 1.34, 12.69], [-2.03, 4.17, 12.72], [0.01, 5.66, 14.12], [-1.95, 2.89, 14.12], [-0.06, 2.77, 14.12], [-2.03, 4.17, 15.51], [-2.04, 1.34, 15.55], [0.0, 2.83, 16.94], [-1.96, 0.05, 16.94], [-0.05, 5.6, 16.94], [-2.04, 1.34, 18.34], [-2.03, 4.17, 18.38], [0.01, 5.66, 19.77], [-1.95, 2.89, 19.77], [-0.06, 2.77, 19.77], [-2.04, 4.12, 21.16], [-2.03, 1.31, 21.3], [-0.04, 2.8, 22.61], [-1.94, 0.05, 22.72], [-0.05, 5.57, 22.62], [-2.05, 1.18, 24.16], [-2.02, 4.02, 23.99], [-11.86, 5.63, 25.79], [-1.96, 3.03, 25.53], [-0.05, 2.69, 25.64], [-2.03, 4.46, 26.53], [-10.03, 4.23, 7.29], [-8.01, 5.64, 8.32], [-10.0, 3.03, 8.55], [-8.04, 2.67, 8.47], [-10.03, 4.16, 9.96], [-10.05, 1.24, 9.81], [-8.0, 2.82, 11.32], [-9.95, 0.08, 11.27], [-8.06, 5.61, 11.27], [-10.04, 1.34, 12.69], [-10.04, 4.17, 12.72], [-7.99, 5.66, 14.12], [-9.96, 2.89, 14.12], [-8.06, 2.77, 14.12], [-10.04, 4.17, 15.51], [-10.04, 1.34, 15.55], [-8.0, 2.83, 16.94], [-9.97, 0.05, 16.94], [-8.06, 5.6, 16.94], [-10.04, 1.34, 18.34], [-10.04, 4.17, 18.38], [-7.99, 5.66, 19.77], [-9.96, 2.89, 19.77], [-8.06, 2.77, 19.77], [-10.04, 4.17, 21.15], [-10.06, 1.35, 21.23], [-8.0, 2.82, 22.49], [-10.02, 0.07, 22.59], [-8.09, 5.62, 22.63], [-10.12, 1.24, 24.08], [-10.04, 4.15, 23.93], [-8.0, 5.66, 25.29], [-9.9, 2.96, 25.27], [-8.05, 2.59, 25.15], [-9.78, 4.06, 26.63], [-7.78, 5.32, 46.47], [-5.56, 2.47, 46.47], [-5.32, 5.32, 46.22], [-8.01, 2.47, 46.23], [-9.68, 1.06, 44.75], [-9.67, 3.9, 44.75], [-8.18, 5.31, 44.49], [-5.16, 2.48, 44.49], [-6.68, 1.07, 44.17], [-6.67, 3.9, 44.17], [-8.17, 2.48, 42.48], [-5.17, 5.32, 42.48], [-4.73, 2.48, 42.49], [-8.6, 5.31, 42.49], [-6.67, 1.06, 40.79], [-6.67, 3.9, 40.8], [-5.16, 2.48, 40.49], [-8.17, 5.31, 40.49], [-9.67, 1.07, 40.24], [-9.67, 3.9, 40.24], [-8.06, 2.48, 38.71], [-5.27, 5.32, 38.71], [-5.53, 2.48, 38.49], [-7.81, 5.31, 38.49], [-4.81, 5.32, 36.35], [-8.52, 2.48, 36.35], [-8.27, 5.32, 36.12], [-5.07, 2.48, 36.12], [-6.67, 1.07, 34.59], [-6.67, 3.9, 34.59], [-5.17, 5.31, 34.34], [-8.16, 2.48, 34.34], [-9.68, 1.07, 34.04], [-9.67, 3.9, 34.04], [-5.19, 2.55, 32.33], [-8.17, 5.29, 32.32], [-7.78, 2.59, 32.31], [-5.53, 5.17, 32.33], [-3.79, 1.21, 30.71], [-3.52, 4.02, 30.43], [-8.14, 2.36, 30.29], [-5.14, 5.35, 30.31], [-6.88, 0.76, 30.31], [-6.47, 3.68, 29.99], [-4.83, 2.57, 28.47], [-8.1, 5.1, 28.55], [-8.5, 1.97, 28.34], [-4.74, 5.65, 28.31], [-1.77, 5.32, 46.47], [-11.56, 2.47, 46.47], [-11.32, 5.32, 46.22], [-2.01, 2.47, 46.23], [-3.67, 1.06, 44.75], [-3.66, 3.9, 44.75], [-2.17, 5.31, 44.49], [-11.16, 2.48, 44.49], [-0.67, 1.07, 44.17], [-0.66, 3.9, 44.17], [-2.17, 2.48, 42.48], [-11.17, 5.32, 42.48], [-10.73, 2.48, 42.49], [-2.6, 5.31, 42.49], [-0.67, 1.06, 40.79], [-0.67, 3.9, 40.8], [-11.16, 2.48, 40.49], [-2.17, 5.31, 40.49], [-3.67, 1.07, 40.24], [-3.67, 3.9, 40.24], [-2.06, 2.48, 38.71], [-11.27, 5.32, 38.71], [-11.53, 2.48, 38.49], [-1.81, 5.31, 38.49], [-10.81, 5.32, 36.35], [-2.52, 2.48, 36.35], [-2.26, 5.32, 36.12], [-11.07, 2.48, 36.12], [-0.67, 1.07, 34.59], [-0.66, 3.9, 34.59], [-11.17, 5.31, 34.34], [-2.16, 2.48, 34.34], [-3.67, 1.07, 34.04], [-3.66, 3.9, 34.04], [-11.24, 2.54, 32.35], [-2.14, 5.3, 32.39], [-1.81, 2.67, 32.36], [-11.5, 5.12, 32.35], [-9.84, 1.2, 30.75], [-9.52, 4.03, 30.28], [-2.12, 2.47, 30.35], [-11.18, 5.37, 30.34], [-0.86, 0.9, 30.55], [-0.5, 3.75, 30.09], [-10.98, 2.55, 28.51], [-2.12, 5.37, 28.78], [-2.33, 2.19, 28.32], [-11.33, 0.06, 28.33]], "relaxed_positions_A": [[-6.03, 4.23, 7.29], [-4.01, 5.64, 8.32], [-6.0, 3.03, 8.55], [-4.04, 2.67, 8.47], [-6.03, 4.16, 9.96], [-6.05, 1.24, 9.81], [-4.0, 2.82, 11.32], [-5.95, 0.08, 11.27], [-4.06, 5.61, 11.27], [-6.04, 1.34, 12.69], [-6.03, 4.17, 12.72], [-3.99, 5.66, 14.12], [-5.96, 2.89, 14.12], [-4.06, 2.77, 14.12], [-6.03, 4.17, 15.51], [-6.04, 1.34, 15.55], [-4.0, 2.83, 16.94], [-5.96, 0.05, 16.94], [-4.05, 5.6, 16.94], [-6.04, 1.34, 18.34], [-6.03, 4.17, 18.38], [-3.99, 5.66, 19.77], [-5.96, 2.89, 19.77], [-4.06, 2.77, 19.77], [-6.03, 4.18, 21.16], [-6.03, 1.35, 21.21], [-3.96, 2.8, 22.61], [-5.9, 0.06, 22.58], [-4.05, 5.58, 22.6], [-5.99, 1.27, 24.04], [-6.02, 4.21, 23.95], [-4.16, 5.64, 25.74], [-6.05, 2.97, 25.26], [-4.11, 2.71, 25.6], [-6.35, 3.98, 26.67], [-2.03, 4.23, 7.29], [-0.0, 5.64, 8.32], [-2.0, 3.03, 8.55], [-0.04, 2.67, 8.47], [-2.03, 4.16, 9.96], [-2.04, 1.24, 9.81], [0.0, 2.82, 11.32], [-1.94, 0.08, 11.27], [-0.06, 5.61, 11.27], [-2.04, 1.34, 12.69], [-2.03, 4.17, 12.72], [0.01, 5.66, 14.12], [-1.95, 2.89, 14.12], [-0.06, 2.77, 14.12], [-2.03, 4.17, 15.51], [-2.04, 1.34, 15.55], [0.0, 2.83, 16.94], [-1.96, 0.05, 16.94], [-0.05, 5.6, 16.94], [-2.04, 1.34, 18.34], [-2.03, 4.17, 18.38], [0.01, 5.66, 19.77], [-1.95, 2.89, 19.77], [-0.06, 2.77, 19.77], [-2.04, 4.13, 21.15], [-2.04, 1.32, 21.29], [-0.04, 2.8, 22.61], [-1.94, 0.05, 22.72], [-0.05, 5.57, 22.61], [-2.05, 1.19, 24.16], [-2.03, 4.03, 23.97], [-11.86, 5.63, 25.8], [-1.98, 3.04, 25.51], [-0.05, 2.71, 25.62], [-2.03, 4.48, 26.52], [-10.03, 4.23, 7.29], [-8.01, 5.64, 8.32], [-10.0, 3.03, 8.55], [-8.04, 2.67, 8.47], [-10.03, 4.16, 9.96], [-10.05, 1.24, 9.81], [-8.0, 2.82, 11.32], [-9.95, 0.08, 11.27], [-8.06, 5.61, 11.27], [-10.04, 1.34, 12.69], [-10.04, 4.17, 12.72], [-7.99, 5.66, 14.12], [-9.96, 2.89, 14.12], [-8.06, 2.77, 14.12], [-10.04, 4.17, 15.51], [-10.04, 1.34, 15.55], [-8.0, 2.83, 16.94], [-9.97, 0.05, 16.94], [-8.06, 5.6, 16.94], [-10.04, 1.34, 18.34], [-10.04, 4.17, 18.38], [-7.99, 5.66, 19.77], [-9.96, 2.89, 19.77], [-8.06, 2.77, 19.77], [-10.04, 4.17, 21.15], [-10.06, 1.36, 21.22], [-8.0, 2.82, 22.5], [-10.02, 0.07, 22.59], [-8.09, 5.63, 22.62], [-10.12, 1.25, 24.07], [-10.04, 4.17, 23.93], [-8.01, 5.67, 25.28], [-9.91, 2.97, 25.26], [-8.04, 2.61, 25.14], [-9.77, 4.06, 26.63], [-7.76, 5.31, 46.46], [-5.54, 2.46, 46.46], [-5.3, 5.31, 46.22], [-8.0, 2.47, 46.22], [-9.66, 1.06, 44.74], [-9.65, 3.89, 44.75], [-8.16, 5.3, 44.49], [-5.14, 2.47, 44.49], [-6.66, 1.06, 44.16], [-6.65, 3.89, 44.17], [-8.15, 2.47, 42.48], [-5.15, 5.31, 42.47], [-4.72, 2.47, 42.49], [-8.59, 5.3, 42.49], [-6.66, 1.06, 40.79], [-6.66, 3.89, 40.79], [-5.15, 2.48, 40.49], [-8.16, 5.3, 40.49], [-9.66, 1.06, 40.23], [-9.66, 3.89, 40.24], [-8.05, 2.47, 38.71], [-5.25, 5.31, 38.71], [-5.51, 2.47, 38.48], [-7.8, 5.31, 38.48], [-4.8, 5.31, 36.34], [-8.51, 2.47, 36.34], [-8.25, 5.31, 36.12], [-5.05, 2.47, 36.12], [-6.66, 1.06, 34.59], [-6.65, 3.89, 34.59], [-5.16, 5.3, 34.33], [-8.15, 2.47, 34.33], [-9.66, 1.06, 34.03], [-9.65, 3.89, 34.03], [-5.18, 2.54, 32.34], [-8.16, 5.28, 32.32], [-7.77, 2.58, 32.29], [-5.52, 5.16, 32.32], [-3.77, 1.2, 30.7], [-3.51, 4.0, 30.42], [-8.13, 2.35, 30.28], [-5.13, 5.34, 30.31], [-6.87, 0.75, 30.3], [-6.46, 3.67, 29.98], [-4.8, 2.58, 28.46], [-8.06, 5.07, 28.54], [-8.48, 1.95, 28.33], [-4.73, 5.64, 28.32], [-1.76, 5.31, 46.46], [-11.54, 2.46, 46.46], [-11.31, 5.31, 46.22], [-1.99, 2.47, 46.22], [-3.66, 1.06, 44.74], [-3.65, 3.89, 44.75], [-2.16, 5.3, 44.49], [-11.14, 2.47, 44.49], [-0.66, 1.06, 44.16], [-0.65, 3.89, 44.17], [-2.15, 2.47, 42.48], [-11.15, 5.31, 42.47], [-10.72, 2.47, 42.49], [-2.59, 5.3, 42.49], [-0.66, 1.06, 40.79], [-0.65, 3.89, 40.79], [-11.15, 2.48, 40.49], [-2.16, 5.3, 40.49], [-3.66, 1.06, 40.23], [-3.66, 3.89, 40.24], [-2.05, 2.47, 38.71], [-11.26, 5.31, 38.71], [-11.51, 2.47, 38.48], [-1.79, 5.31, 38.48], [-10.8, 5.31, 36.34], [-2.51, 2.47, 36.34], [-2.25, 5.31, 36.12], [-11.06, 2.47, 36.12], [-0.66, 1.06, 34.59], [-0.65, 3.89, 34.59], [-11.16, 5.3, 34.33], [-2.15, 2.47, 34.33], [-3.66, 1.06, 34.03], [-3.65, 3.89, 34.03], [-11.22, 2.52, 32.36], [-2.12, 5.3, 32.39], [-1.79, 2.66, 32.36], [-11.48, 5.11, 32.34], [-9.83, 1.19, 30.73], [-9.51, 4.02, 30.26], [-2.11, 2.46, 30.35], [-11.17, 5.36, 30.33], [-0.84, 0.89, 30.54], [-0.48, 3.75, 30.08], [-10.97, 2.55, 28.52], [-2.1, 5.36, 28.77], [-2.32, 2.19, 28.32], [-11.34, 0.06, 28.33]], "largest_force_eV_per_A": 0.014}, "notes_on_the_results": {"warnings": ["BaTiO₃'s bare levels, and so the dipole, are those of its partly filled plane, and may be far from a real surface's. So may the line-up, where the crystals hardly bond."]}, "run_times": ["structure search with the learned potential PET-MAD and D3 (201 atoms): 420 s on 16 vCPUs (AMD EPYC).", "r²SCAN+rVV10 potentials and edges of a bulk crystal in our DFT code, 2 runs (5 to 24 atoms): 8 to 11 s each on 16 vCPUs (AMD EPYC, Intel Xeon).", "HSE06 band edges of a bulk crystal in our DFT code (5 atoms): 6 s on 16 vCPUs (AMD EPYC).", "HSE06 band edges of a bulk crystal in our DFT code (24 atoms): 8 s on 60 vCPUs (AMD EPYC).", "r²SCAN+rVV10 relaxation of a slab in our DFT code, 3 runs (96 to 201 atoms): 101 to 1,093 s each on 16 vCPUs (AMD EPYC, Intel Xeon).", "r²SCAN+rVV10 single point of a slab in our DFT code, 3 runs (96 to 201 atoms): 60 to 321 s each on 16 vCPUs (AMD EPYC)."]}